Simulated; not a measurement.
{"series": "Thermal ALD on CoSi₂(111) from Co(CO)3(NO)", "what_changes": "the co-reactant", "about": "These values are gathered from the members' own records, and the series may have further members that aren't given here. A pair of members is compared in the methods that have both. The methods disagree on it if two put it in opposite orders, each by more than any stated margin, and it's otherwise too close to tell if one is within that margin. Signs are counted likewise. A percentage is null where the mean size is within the margin. Agreement between methods doesn't show that they're right.", "quantities": [{"quantity": "the width of the film's window of self-limited growth up to 400 °C, in K (25 for each temperature in it)", "methods_and_checks": ["Our own mean-field simulations of thermal ALD on one face of the film, every 25 °C from 50 to 650 °C, with rate constants from plane-wave DFT: rev-vdW-DF2's structures and vibrations, and each functional's single points. Doses are 10 Pa of the precursor for 2 s and 100 Pa of each co-reactant for 10 s. optB88-vdW is close kin to rev-vdW-DF2, and RPBE has no dispersion, which can give a molecule a false barrier to landing. The model has only the film's own surface and buries free carbon only where a quantity says so, so it can miss the decomposition that ends a real window. It assumes that by-products never return, so that an uphill cycle can run, that a dose of Si or B limits itself, and that just one layer of a compound film can react in a cycle, and mixes freely. It also assumes that H and a co-reactant's own species don't crowd the precursor's, though in DFT's layers they do. Many windows rest on that, so a note gives rev-vdW-DF2's value with shared crowding where it differs. Each cycle has its own list of steps, whose choice can change a carbon-bearing precursor's growth hundreds of times, and decide whether there is any. A full layer can jam, since a step's products need their whole size in it, which can give a false lack of growth. Growth can be very sensitive to those sizes: making one residue 7% smaller cut one cycle's a hundredfold, and giving fragments that differ only in H their own sizes, in place of one, moved some onsets by over 200 K, in several functionals alike. Growth counts as the film's where it's near its composition, the precursor doesn't go on depositing with its residues, and no one foreign solid stays favoured, with over one atom a nm² of its foreign elements on the face, through all the doses (in unlimited growth, the precursor's) of the last cycle, or of most of the last ones where they swing. One usually is after some dose, so a real film may be impure. Growth doesn't count as self-limited where a longer dose of the precursor, or of a co-reactant with Al or Zn, was found to raise the deposit steeply, to several layers. All four functionals put every checked deposition from a halide, a carbonyl or RuO4 too far uphill, by about half of its enthalpy's mean size, so a lack of growth, or etching, may be false even where they agree. This model missed our pass mark against published processes (70% of each outcome right, and temperatures within 50 K, better than guessing their median and 75% in order). So did an earlier version, whose cases guided its changes. It ran at its own doses, on flat faces, and is fitted to no case, but wasn't built blind to any. Growth counted, self-limited or not, at any temperature that the paper tried, unless one foreign solid stayed favoured. The figures are rev-vdW-DF2's. Its new cases are too few for a pass. Of 6 processes that grew the metal, it grew it in 3, but all of those are just old cases with one more dose. In 6 that grew an oxide or a nitride, it grew no metal, but nothing else either. For 7 precursors, its temperatures of decomposition were a mean 219 K from the published ones (42% of the absolute temperature; +162 K with its sign), or 120 K (23%; +40 K) if their carbon can become graphite, against 85 K for guessing their median. Many of the published ones are only upper bounds, and one is disputed. On the old cases, which are no test of the changes, it grew the metal in 19 of the 24 that did (RPBE in 4, and rev-vdW-DF2 in 2 if every adsorbate crowds every other), and wrongly in 3 of the 11 that didn't. It was off by 78 K (16%; +58 K) in 18 lowest reported temperatures of growth, against 47 K for guessing, and by 267 K (50%; +255 K) in 8 of decomposition, or 126 K (24%; +37 K) with graphite, against 86 K. Temperatures outside 50 to 650 °C count as those ends, and without graphite 9 of the 15 precursors didn't decompose below 650 °C. Most of the processes that grew the metal burn the ligands of Ru, Rh or Ir, and none confirms the model's growth from a chloride, or of a silicide or an aluminide. The model also missed our pass mark on published processes for Co, Cu, Ni, Pt, W and four nitrides, with no silicide or aluminide among them. They were listed beforehand, but the model was then changed after runs on closely related cycles, and a few weren't calculated. In rev-vdW-DF2 it grew the metal in 13 of 15 that did (7 if every adsorbate crowds every other, and 4 in RPBE), though two of those were only a Cu precursor's own decomposition. The count stayed at 13 until more of nitrogen's steps were added, which made it 14, but that came after these results had been seen, so the gain is no test. It grew the metal in just 2 of 12 more that had been set aside as poorer tests. It grew a conducting nitride in 2 of 10 that did, and only from 450 °C. Of 28 that gave an oxide, another nitride or nothing, it wrongly grew the conductor in 11 (4 with that crowding), and nothing in 14. With O₂ or O₃ as the only co-reactant, all 12 processes of Co, Cu, Ni and W really gave oxides, but it gave the metal in 7. It was off by a mean 122 K (23% of the absolute temperature; +89 K with its sign) in 11 lowest reported temperatures of growth, most of all on the nitrides, against 79 K for guessing their median. In 11 temperatures of decomposition, many only bounds and none on Cu or Ni, it was off by 264 K (51%; +264 K), or 135 K (26%; +84 K) with graphite, against 66 K. Those figures count as 650 °C the 2 that didn't grow below that, and the 7 that didn't decompose (1 with graphite)."], "members": [{"member": "Si2Cl6 and then H2", "note": "The precursor's carbon has no sink in the model's main runs, so any that stays shuts the face, and limits the growth by assumption. A lack of deposition by the precursor alone, or a window's upper end, is therefore no sign that it's stable. In the other limit, if its carbon can also become graphite with no barrier, which may be too easy, the precursor alone still stops up to 650 °C in rev-vdW-DF2. Other residues, or fragments that don't reach bare C, can still shut the face, so that is no sign of stability either. Near or below the simulated amounts of O*, DFT's layers rebuild the face or react, so their saturation is unsure, and a real face may go on reacting.", "rev-vdW-DF2": 0.0, "r²SCAN+rVV10": 0.0, "optB88-vdW": 0.0, "RPBE": 0.0}, {"member": "Si2H6", "note": "The precursor's carbon has no sink in the model's main runs, so any that stays shuts the face, and limits the growth by assumption. A lack of deposition by the precursor alone, or a window's upper end, is therefore no sign that it's stable. In the other limit, if its carbon can also become graphite with no barrier, which may be too easy, the precursor alone still stops up to 650 °C in rev-vdW-DF2. Other residues, or fragments that don't reach bare C, can still shut the face, so that is no sign of stability either. Near or below the simulated amounts of N* and O*, DFT's layers rebuild the face or react, so their saturation is unsure, and a real face may go on reacting.", "rev-vdW-DF2": 0.0, "r²SCAN+rVV10": 0.0, "optB88-vdW": 0.0, "RPBE": 0.0}, {"member": "Si3H8", "note": "The precursor's carbon has no sink in the model's main runs, so any that stays shuts the face, and limits the growth by assumption. A lack of deposition by the precursor alone, or a window's upper end, is therefore no sign that it's stable. In the other limit, if its carbon can also become graphite with no barrier, which may be too easy, the precursor alone still stops up to 650 °C in rev-vdW-DF2. Other residues, or fragments that don't reach bare C, can still shut the face, so that is no sign of stability either. Near or below the simulated amounts of N* and O*, DFT's layers rebuild the face or react, so their saturation is unsure, and a real face may go on reacting.", "rev-vdW-DF2": 0.0, "r²SCAN+rVV10": 0.0, "optB88-vdW": 0.0, "RPBE": 0.0}, {"member": "SiCl4 and then H2", "note": "The precursor's carbon has no sink in the model's main runs, so any that stays shuts the face, and limits the growth by assumption. A lack of deposition by the precursor alone, or a window's upper end, is therefore no sign that it's stable. In the other limit, if its carbon can also become graphite with no barrier, which may be too easy, the precursor alone still stops up to 650 °C in rev-vdW-DF2. Other residues, or fragments that don't reach bare C, can still shut the face, so that is no sign of stability either. Near or below the simulated amounts of O*, DFT's layers rebuild the face or react, so their saturation is unsure, and a real face may go on reacting.", "rev-vdW-DF2": 0.0, "r²SCAN+rVV10": 0.0, "optB88-vdW": 0.0, "RPBE": 0.0}, {"member": "SiH2Cl2", "note": "The precursor's carbon has no sink in the model's main runs, so any that stays shuts the face, and limits the growth by assumption. A lack of deposition by the precursor alone, or a window's upper end, is therefore no sign that it's stable. In the other limit, if its carbon can also become graphite with no barrier, which may be too easy, the precursor alone still stops up to 650 °C in rev-vdW-DF2. Other residues, or fragments that don't reach bare C, can still shut the face, so that is no sign of stability either. Near or below the simulated amounts of O*, DFT's layers rebuild the face or react, so their saturation is unsure, and a real face may go on reacting.", "rev-vdW-DF2": 0.0, "r²SCAN+rVV10": 0.0, "optB88-vdW": 0.0, "RPBE": 0.0}, {"member": "SiH2I2", "note": "The precursor's carbon has no sink in the model's main runs, so any that stays shuts the face, and limits the growth by assumption. A lack of deposition by the precursor alone, or a window's upper end, is therefore no sign that it's stable. In the other limit, if its carbon can also become graphite with no barrier, which may be too easy, the precursor alone still stops up to 650 °C in rev-vdW-DF2. Other residues, or fragments that don't reach bare C, can still shut the face, so that is no sign of stability either. Near or below the simulated amounts of N* and O*, DFT's layers rebuild the face or react, so their saturation is unsure, and a real face may go on reacting.", "rev-vdW-DF2": 0.0, "r²SCAN+rVV10": 0.0, "optB88-vdW": 0.0, "RPBE": 0.0}, {"member": "SiH3CH3", "note": "The precursor's carbon has no sink in the model's main runs, so any that stays shuts the face, and limits the growth by assumption. A lack of deposition by the precursor alone, or a window's upper end, is therefore no sign that it's stable. In the other limit, if its carbon can also become graphite with no barrier, which may be too easy, the precursor alone still stops up to 650 °C in rev-vdW-DF2. Other residues, or fragments that don't reach bare C, can still shut the face, so that is no sign of stability either. Near or below the simulated amounts of O*, DFT's layers rebuild the face or react, so their saturation is unsure, and a real face may go on reacting.", "rev-vdW-DF2": 0.0, "r²SCAN+rVV10": 0.0, "optB88-vdW": 0.0, "RPBE": 0.0}, {"member": "SiH3Cl", "note": "The precursor's carbon has no sink in the model's main runs, so any that stays shuts the face, and limits the growth by assumption. A lack of deposition by the precursor alone, or a window's upper end, is therefore no sign that it's stable. In the other limit, if its carbon can also become graphite with no barrier, which may be too easy, the precursor alone still stops up to 650 °C in rev-vdW-DF2. Other residues, or fragments that don't reach bare C, can still shut the face, so that is no sign of stability either. Near or below the simulated amounts of O*, DFT's layers rebuild the face or react, so their saturation is unsure, and a real face may go on reacting.", "rev-vdW-DF2": 0.0, "r²SCAN+rVV10": 0.0, "optB88-vdW": 0.0, "RPBE": 0.0}, {"member": "SiH3N(CH3)2", "note": "The precursor's carbon has no sink in the model's main runs, so any that stays shuts the face, and limits the growth by assumption. A lack of deposition by the precursor alone, or a window's upper end, is therefore no sign that it's stable. In the other limit, if its carbon can also become graphite with no barrier, which may be too easy, the precursor alone still stops up to 650 °C in rev-vdW-DF2. Other residues, or fragments that don't reach bare C, can still shut the face, so that is no sign of stability either. Near or below the simulated amounts of O*, DFT's layers rebuild the face or react, so their saturation is unsure, and a real face may go on reacting.", "rev-vdW-DF2": 0.0, "r²SCAN+rVV10": 0.0, "optB88-vdW": 0.0, "RPBE": 0.0}, {"member": "SiH4", "note": "The precursor's carbon has no sink in the model's main runs, so any that stays shuts the face, and limits the growth by assumption. A lack of deposition by the precursor alone, or a window's upper end, is therefore no sign that it's stable. In the other limit, if its carbon can also become graphite with no barrier, which may be too easy, the precursor alone still stops up to 650 °C in rev-vdW-DF2. Other residues, or fragments that don't reach bare C, can still shut the face, so that is no sign of stability either. Near or below the simulated amounts of N* and O*, DFT's layers rebuild the face or react, so their saturation is unsure, and a real face may go on reacting.", "rev-vdW-DF2": 0.0, "r²SCAN+rVV10": 0.0, "optB88-vdW": 0.0, "RPBE": 0.0}, {"member": "SiH4 and then H2", "note": "With shared crowding, 0 K. At 400 °C rev-vdW-DF2 favours solid SiO2 after Co(CO)3(NO), by 0.65 eV an atom; and SiO2 after SiH4, by 0.95 eV an atom. The model keeps such atoms on top, for another dose to remove, so a real film may be less pure, or that solid. The precursor's carbon has no sink in the model's main runs, so any that stays shuts the face, and limits the growth by assumption. A lack of deposition by the precursor alone, or a window's upper end, is therefore no sign that it's stable. In the other limit, if its carbon can also become graphite with no barrier, which may be too easy, the precursor alone still stops up to 650 °C in rev-vdW-DF2. Other residues, or fragments that don't reach bare C, can still shut the face, so that is no sign of stability either. Near or below the simulated amounts of O*, DFT's layers rebuild the face or react, so their saturation is unsure, and a real face may go on reacting.", "rev-vdW-DF2": 25.0, "r²SCAN+rVV10": 0.0, "optB88-vdW": 0.0, "RPBE": 0.0}, {"member": "SiHCl3 and then H2", "note": "The precursor's carbon has no sink in the model's main runs, so any that stays shuts the face, and limits the growth by assumption. A lack of deposition by the precursor alone, or a window's upper end, is therefore no sign that it's stable. In the other limit, if its carbon can also become graphite with no barrier, which may be too easy, the precursor alone still stops up to 650 °C in rev-vdW-DF2. Other residues, or fragments that don't reach bare C, can still shut the face, so that is no sign of stability either. Near or below the simulated amounts of O*, DFT's layers rebuild the face or react, so their saturation is unsure, and a real face may go on reacting.", "rev-vdW-DF2": 0.0, "r²SCAN+rVV10": 0.0, "optB88-vdW": 0.0, "RPBE": 0.0}], "agreement": {"margin": 25.0, "all methods but RPBE": {"on_each_member's_sign": {"agree": 0, "disagree": 0, "too_close_to_tell": 12}, "on_each_pair's_order": {"agree": 0, "disagree": 0, "too_close_to_tell": 66}}, "all methods": {"on_each_member's_sign": {"agree": 0, "disagree": 0, "too_close_to_tell": 12}, "on_each_pair's_order": {"agree": 0, "disagree": 0, "too_close_to_tell": 66}}, "r²SCAN+rVV10 against rev-vdW-DF2": {"on_each_member's_sign": {"agree": 0, "disagree": 0, "too_close_to_tell": 12}, "on_each_pair's_order": {"agree": 0, "disagree": 0, "too_close_to_tell": 66}, "mean_difference": -2.08, "mean_absolute_difference_as_percent_of_the_mean_size": null, "mean_absolute_difference_in_changes_between_members_as_percent_of_their_mean_size": null}, "optB88-vdW against rev-vdW-DF2": {"on_each_member's_sign": {"agree": 0, "disagree": 0, "too_close_to_tell": 12}, "on_each_pair's_order": {"agree": 0, "disagree": 0, "too_close_to_tell": 66}, "mean_difference": -2.08, "mean_absolute_difference_as_percent_of_the_mean_size": null, "mean_absolute_difference_in_changes_between_members_as_percent_of_their_mean_size": null}, "RPBE against rev-vdW-DF2": {"on_each_member's_sign": {"agree": 0, "disagree": 0, "too_close_to_tell": 12}, "on_each_pair's_order": {"agree": 0, "disagree": 0, "too_close_to_tell": 66}, "mean_difference": -2.08, "mean_absolute_difference_as_percent_of_the_mean_size": null, "mean_absolute_difference_in_changes_between_members_as_percent_of_their_mean_size": null}}}]}